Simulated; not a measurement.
{"formula": "Sc11Mg9Pd4", "space_group": "Cmmm", "property": "Bader charges", "method": {"name": "r²SCAN, with Bader's analysis of the density", "program": "our DFT code", "known_error": "In our tests on over 100 crystals, our DFT code's and VASP's mean charges of an element differed by 0.01 e in the median, and by about 0.3 e at most, in perchlorates, where our DFT code's match a calculation with all the electrons."}, "notes": ["Sites are numbered by element in the order of the structure's list, and are given only where an element's atoms differ by 0.05 e or more.", "A Bader charge is not an oxidation state: in a salt it's usually smaller, and in an alloy it also counts how the atoms share the space.", "Our own script averages the atoms' charges, and gives any maximum of the density on a bond between two like atoms of a non-metal or metalloid to those atoms.", "Electrons between the atoms, as in an electride, count as an atom's unless the density has a maximum there.", "The remaining notes are on the crystal's structure and ground state.", "r²SCAN can give a metal moments that are too large, or that the real one lacks, and can choose the wrong order."], "caution": "Some of these results are doubtful; see the notes after them.", "values": {"mean_charges_e": {"Sc": 1.15, "Mg": null, "Pd": -2.94}, "charges_of_unlike_sites_e": {"Sc1": 0.74, "Sc2": 1.43, "Sc3": 0.86, "Sc4": 1.44, "Sc5": 1.11}, "mean_basin_volumes_Å3": {"Sc": 15.9, "Mg": 20.1, "Pd": 37.2}, "electrons_outside_the_atoms_per_formula_unit": null}, "structure": {"cell": {"a": 14.187, "b": 21.42, "c": 3.404}, "sites": [["Sc", "2a", 0, 0, 0], ["Sc", "4g", 0.3078, 0, 0], ["Sc", "4i", 0, 0.1538, 0], ["Sc", "4i", 0, 0.3702, 0], ["Sc", "8p", 0.246, 0.1701, 0], ["Mg", "2c", 0.5, 0, 0.5], ["Mg", "8q", 0.1069, 0.2587, 0.5], ["Mg", "8q", 0.1454, 0.0722, 0.5], ["Pd", "8q", 0.1491, 0.3992, 0.5]], "relaxed_in": "r²SCAN", "starting_structure": "a guess, made by putting other elements into another crystal's structure, and relaxing or resizing it with learned potentials"}, "ground_state": {"method": "r²SCAN", "program": "our DFT code", "energy_above_hull_meV_per_atom": 2, "magnetic_order": "antiferromagnetic", "kind_of_order_is_decided_in_this_method": false}, "notes_on_the_results": {"notes": ["The density has maxima away from the nuclei, whose 1.39 electrons per formula unit belong to no atom.", "Some are so faint that a small change of the density could remove them. Mg has +0.06 e with them and about −0.10 without, so its charge is not settled.", "The basins leave out 2% of the cell, where the density is under 0.001 electrons per bohr³ or belongs to no atom.", "The remaining notes are on the crystal's structure and ground state.", "The magnetic order is undecided, since the lowest states are too close to rank with confidence."]}, "run_times": {"this_property": ["Our DFT code, r²SCAN single point with Bader charges, 2 runs (48 atoms, 96 k-points, spin-polarised): 14 to 41 min each on 16 vCPUs (Intel Xeon)."]}}